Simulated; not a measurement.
{"series": "Diffusion of Ni along the Σ7 (21-30)[0001] symmetric tilt boundary of metals", "what_changes": "the host", "about": "These values are gathered from the members' own records, and the series may have further members that aren't given here. A pair of members is compared in the methods that have both. The methods disagree on it if two put it in opposite orders, each by more than any stated margin, and it's otherwise too close to tell if one is within that margin. Signs are counted likewise. A percentage is null where the mean size is within the margin. Agreement between methods doesn't show that they're right.", "quantities": [{"quantity": "activation energy in the easiest direction, in eV", "methods_and_checks": [{"for": ["Co (hcp)"], "about": "Each activation energy counts from the lowest state in its own cell, so a boundary that binds the mover can have a higher one than the crystal and still carry more. H, B, C, N and O were made to travel only as interstitials. This sort missed its lab check, of activation energies in metals. Differences between guests in one metal were off by 0.41 eV, or 148% of their measured size. Differences between metals' self-diffusion were off by 0.50 eV, or 54% of their measured size. Most guests' measurements are of the triple product, which includes segregation, and were compared with the route's top over the guest in the perfect crystal. The median of three of our higher-energy boundaries stood for a polycrystal. Each was taken in its easiest direction, though a real polycrystal needs the harder ones too."}, {"for": ["Ru (hcp)"], "about": "r²SCAN forms and saddles in the DFT code, from a learned potential's search, with the other methods as single points on those structures, scaled to their own lattices. They're at 0 K, with one defect in a small periodic cell. Each activation energy counts from the lowest state in its own cell, so a boundary that binds the mover can have a higher one than the crystal and still carry more. H, B, C, N and O were made to travel only as interstitials. This sort missed its lab check, of activation energies in metals. Differences between guests in one metal were off by 0.41 eV, or 148% of their measured size. Differences between metals' self-diffusion were off by 0.50 eV, or 54% of their measured size. Most guests' measurements are of the triple product, which includes segregation, and were compared with the route's top over the guest in the perfect crystal. The median of three of our higher-energy boundaries stood for a polycrystal. Each was taken in its easiest direction, though a real polycrystal needs the harder ones too."}], "members": [{"member": "Co (hcp)"}, {"member": "Ru (hcp)", "note": "For Ni as an interstitial, or on a site beside an interstitial Ru atom, at the boundary: in this narrow cell it can travel through its periodic image, by a closed row of displaced atoms or by leaving a part of itself behind, which is no lone defect's route. Such forms, and the hops whose proposed paths do so, were set aside. ", "r²SCAN": 2.11, "PBEsol": 2.31, "RPBE": 1.99}]}, {"quantity": "segregation energy of the lowest state, in eV (negative where it's bound)", "methods_and_checks": [{"for": ["Co (hcp)"], "about": "Each activation energy counts from the lowest state in its own cell, so a boundary that binds the mover can have a higher one than the crystal and still carry more. H, B, C, N and O were made to travel only as interstitials. This sort missed its lab check, of activation energies in metals. Differences between guests in one metal were off by 0.41 eV, or 148% of their measured size. Differences between metals' self-diffusion were off by 0.50 eV, or 54% of their measured size. Most guests' measurements are of the triple product, which includes segregation, and were compared with the route's top over the guest in the perfect crystal. The median of three of our higher-energy boundaries stood for a polycrystal. Each was taken in its easiest direction, though a real polycrystal needs the harder ones too."}, {"for": ["Ru (hcp)"], "about": "r²SCAN forms and saddles in the DFT code, from a learned potential's search, with the other methods as single points on those structures, scaled to their own lattices. They're at 0 K, with one defect in a small periodic cell. Each activation energy counts from the lowest state in its own cell, so a boundary that binds the mover can have a higher one than the crystal and still carry more. H, B, C, N and O were made to travel only as interstitials. This sort missed its lab check, of activation energies in metals. Differences between guests in one metal were off by 0.41 eV, or 148% of their measured size. Differences between metals' self-diffusion were off by 0.50 eV, or 54% of their measured size. Most guests' measurements are of the triple product, which includes segregation, and were compared with the route's top over the guest in the perfect crystal. The median of three of our higher-energy boundaries stood for a polycrystal. Each was taken in its easiest direction, though a real polycrystal needs the harder ones too."}], "members": [{"member": "Co (hcp)"}, {"member": "Ru (hcp)", "note": "For Ni as an interstitial, or on a site beside an interstitial Ru atom, at the boundary: in this narrow cell it can travel through its periodic image, by a closed row of displaced atoms or by leaving a part of itself behind, which is no lone defect's route. Such forms, and the hops whose proposed paths do so, were set aside. ", "r²SCAN": -0.54, "PBEsol": -0.59, "RPBE": -0.48}]}, {"quantity": "activation energy in the easiest direction less the perfect crystal's, in eV", "methods_and_checks": [{"for": ["Co (hcp)"], "about": "Each activation energy counts from the lowest state in its own cell, so a boundary that binds the mover can have a higher one than the crystal and still carry more. H, B, C, N and O were made to travel only as interstitials. This sort missed its lab check, of activation energies in metals. Differences between guests in one metal were off by 0.41 eV, or 148% of their measured size. Differences between metals' self-diffusion were off by 0.50 eV, or 54% of their measured size. Most guests' measurements are of the triple product, which includes segregation, and were compared with the route's top over the guest in the perfect crystal. The median of three of our higher-energy boundaries stood for a polycrystal. Each was taken in its easiest direction, though a real polycrystal needs the harder ones too."}, {"for": ["Ru (hcp)"], "about": "r²SCAN forms and saddles in the DFT code, from a learned potential's search, with the other methods as single points on those structures, scaled to their own lattices. They're at 0 K, with one defect in a small periodic cell. Each activation energy counts from the lowest state in its own cell, so a boundary that binds the mover can have a higher one than the crystal and still carry more. H, B, C, N and O were made to travel only as interstitials. This sort missed its lab check, of activation energies in metals. Differences between guests in one metal were off by 0.41 eV, or 148% of their measured size. Differences between metals' self-diffusion were off by 0.50 eV, or 54% of their measured size. Most guests' measurements are of the triple product, which includes segregation, and were compared with the route's top over the guest in the perfect crystal. The median of three of our higher-energy boundaries stood for a polycrystal. Each was taken in its easiest direction, though a real polycrystal needs the harder ones too."}], "members": [{"member": "Co (hcp)"}, {"member": "Ru (hcp)", "note": "For Ni as an interstitial, or on a site beside an interstitial Ru atom, at the boundary: in this narrow cell it can travel through its periodic image, by a closed row of displaced atoms or by leaving a part of itself behind, which is no lone defect's route. Such forms, and the hops whose proposed paths do so, were set aside. ", "r²SCAN": -2.7, "PBEsol": -2.8, "RPBE": -2.52}]}, {"quantity": "activation energy of that mover's dilute flux in the easiest direction less the perfect crystal's, in eV (with the segregation energy counted)", "methods_and_checks": [{"for": ["Co (hcp)"], "about": "Each activation energy counts from the lowest state in its own cell, so a boundary that binds the mover can have a higher one than the crystal and still carry more. H, B, C, N and O were made to travel only as interstitials. This sort missed its lab check, of activation energies in metals. Differences between guests in one metal were off by 0.41 eV, or 148% of their measured size. Differences between metals' self-diffusion were off by 0.50 eV, or 54% of their measured size. Most guests' measurements are of the triple product, which includes segregation, and were compared with the route's top over the guest in the perfect crystal. The median of three of our higher-energy boundaries stood for a polycrystal. Each was taken in its easiest direction, though a real polycrystal needs the harder ones too."}, {"for": ["Ru (hcp)"], "about": "r²SCAN forms and saddles in the DFT code, from a learned potential's search, with the other methods as single points on those structures, scaled to their own lattices. They're at 0 K, with one defect in a small periodic cell. Each activation energy counts from the lowest state in its own cell, so a boundary that binds the mover can have a higher one than the crystal and still carry more. H, B, C, N and O were made to travel only as interstitials. This sort missed its lab check, of activation energies in metals. Differences between guests in one metal were off by 0.41 eV, or 148% of their measured size. Differences between metals' self-diffusion were off by 0.50 eV, or 54% of their measured size. Most guests' measurements are of the triple product, which includes segregation, and were compared with the route's top over the guest in the perfect crystal. The median of three of our higher-energy boundaries stood for a polycrystal. Each was taken in its easiest direction, though a real polycrystal needs the harder ones too."}], "members": [{"member": "Co (hcp)"}, {"member": "Ru (hcp)", "note": "For Ni as an interstitial, or on a site beside an interstitial Ru atom, at the boundary: in this narrow cell it can travel through its periodic image, by a closed row of displaced atoms or by leaving a part of itself behind, which is no lone defect's route. Such forms, and the hops whose proposed paths do so, were set aside. ", "r²SCAN": -3.25, "PBEsol": -3.4, "RPBE": -3.01}]}]}